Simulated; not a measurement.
{"formula": "Li4CdGe2S7", "space_group": "Cc", "property": "band gap", "method": {"name": "HSE06, without phonons or spin–orbit coupling, but for the values that name the coupling", "program": "dft", "known_error": "In our tests on 150 semiconductors to which it gave 1 to 4 eV, HSE06 missed the measured gap by 0.3 eV on average, and was up to about 1 eV too narrow in ionic ones."}, "structure": {"cell": {"a": 16.944, "b": 6.794, "c": 10.199, "beta": 93.68}, "sites": [["Li", "4a", 0, 0.1614, 0], ["Li", "4a", 0.0634, 0.3146, 0.3589], ["Li", "4a", 0.2092, 0.3282, 0.0758], ["Li", "4a", 0.3535, 0.3275, 0.777], ["Cd", "4a", 0.2806, 0.1383, 0.4223], ["Ge", "4a", 0.1373, 0.165, 0.7017], ["Ge", "4a", 0.4266, 0.1763, 0.1333], ["S", "4a", 0.0334, 0.33, 0.7856], ["S", "4a", 0.106, 0.1422, 0.1687], ["S", "4a", 0.1706, 0.3323, 0.5272], ["S", "4a", 0.233, 0.2048, 0.8591], ["S", "4a", 0.3279, 0.3265, 0.2246], ["S", "4a", 0.3981, 0.1365, 0.5932], ["S", "4a", 0.4536, 0.3331, 0.9564]], "relaxed_in": "r²SCAN", "starting_structure": "a guess, made by putting other elements into another crystal's structure, and relaxing or resizing it with learned potentials"}, "values": {"band_gap_eV": 3.73, "gap_type": "direct", "valence_top_at": "Γ", "conduction_bottom_at": "Γ", "least_direct_gap_eV": 3.73, "band_gap_with_spin_orbit_eV": 3.73}, "measured": ["Measured: band gap 3.6 eV (monoclinic, approximate)."], "ground_state": {"method": "r²SCAN", "program": "dft", "energy_above_hull_meV_per_atom": 0, "band_gap_eV": 3.09, "magnetic_order": "none"}, "notes_on_the_results": {"notes": ["Spin–orbit coupling doesn't change the gap in r²SCAN on this structure, and so is taken not to change HSE06's."]}, "run_times": {"this_property": ["HSE06 single point with band energies (28 atoms, 12 k-points, bands at 6 k-points): 31 s on 16 vCPUs (AMD EPYC).", "r²SCAN+SOC single point with band energies (28 atoms, 24 k-points, with a search for the band edges over many further k-points): 76 s on 16 vCPUs (AMD EPYC).", "Together these used 29 vCPU-minutes.", "Of these, the runs added for a study of the band edges with spin–orbit coupling (methods run: r²SCAN+SOC) used 20 vCPU-minutes.", "A calculation may also rest on runs that weren't added for it."]}}